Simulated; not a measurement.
{"reaction": "Ta(CH3)Cl4 + HCl → TaCl5 + CH4", "what": "Protolysis in the gas: the Cl of HCl takes the place of CH3 on Ta, and that leaves with its H.", "about": "One reaction of two uncharged molecules in the gas. The first is a precursor for atomic layer or chemical vapour deposition, a fragment of one or the product of its earlier exchanges, and the other a co-reactant, etchant, by-product or radical that it may meet. Such reactions run where doses overlap, and are only analogues of those on a surface. The reaction was listed by rule, so the same pair may react faster in another way, and its molecules may never have been made. Each is taken as a monomer, though some, such as BH3 and many of Al's, dimerise. Formulas show which atoms are joined, and no multiple bonds.", "method": {"program": "PySCF 2.15.1, in Gaussian basis sets with density fitting. Elements beyond Kr have scalar-relativistic core potentials, and lighter ones no relativity.", "search": "The learned potential OrbMol-v2 searched each molecule's shapes, conformers and spins. It sought the path from random guesses with the bonds half made, and by drawing the free molecules together, and followed each saddle down on both sides. Isomers of one complex are taken to interconvert freely.", "structures": "The lowest few forms of each molecule and the lowest path's saddles were relaxed in ωB97X-D3(BJ), in def2-TZVP with def2-SVP on C and H. So were that path's intermediates, and the reactants' complex and the deepest one where the potential binds them by over 34 kJ/mol, in one whole spin. That functional also gave the harmonic vibrations (by finite differences), the dipoles, the Mayer bond orders and the Hirshfeld charges, whose free atoms are spherical, spin-restricted Hartree–Fock ones.", "energies": "Single points on those structures in def2-TZVPD, with no counterpoise correction. ωB97M-V is the main method, and each molecule has the spin that is lowest in it. Open shells are unrestricted, and so is a singlet saddle, pair's complex or molecule with a partly filled d shell, where ωB97X-D3(BJ) finds that lower. Those states were tested for stability only in that functional, from which the others start. The d⁰ molecules of Cr, Ru and Os were tested too, unless a doubt says otherwise, but are taken as open shells only where all four functionals prefer that by 8 kJ/mol or more, since exact exchange favours it. Other singlet molecules are restricted and untested. r²SCAN has no exact exchange, and usually puts barriers too low. Spin–orbit coupling is left out, but for the levels of free O, OH and halogen atoms, which are from separate first-order PBE0 runs in our DFT code.", "CCSD(T)": "On restricted Hartree–Fock orbitals with a frozen core, in def2-TZVPP, plus MP2's change on going to def2-QZVPP. It isn't extrapolated to a complete basis. Transition metals' outer s and p shells, and the d shells of Ga to Br and In to I, are correlated in these valence bases with no counterpoise correction, which overbinds their saddles and complexes (by up to 26 kJ/mol, or 39%, in a few tests in MP2).", "thermal_terms": "Ideal gases at 1 bar, of rigid rotors with unscaled harmonic vibrations, each in one conformer. The entropy of modes under about 100 cm⁻¹ is damped by Grimme's formula. All the methods share these terms.", "rates": "Transition-state theory from the free reactants over each saddle, with Eckart's tunnelling. That is in series with their meeting, as hard spheres 5 Å across, and with the products' parting, by detailed balance with such a meeting (or for a single product, with its falling apart at kT/h). They're forward rates, in the limit of high pressure, with any complex in a steady state. An error of 10 kJ/mol changes one eightfold at 300 °C. The shared entropies' error can be tenfold too, and isn't in the spread."}, "known_errors": ["Against measurements on small molecules, ωB97M-V missed three of our five marks. Its reaction enthalpies are off by 7 kJ/mol on average (8%) in 27 cases with no transition metal, which passed, and by 20 (24%) in 14 with one, which missed. Its 16 rates of abstraction are off threefold on average, which passed. Its 12 other rates are off twentyfold, and their changes between like cases by 106%, which missed. The worst are its only two of transition metals: Ti(NMe2)4 with NH3 is ten million times too slow, for no known reason, and Fe(CO)4 with H2, which changes spin, 20,000 times too fast. Its 20 activation energies are off by 7 kJ/mol (42%), which missed. In that order CCSD(T), which lacks that Ti case, is off by 6%, 16%, elevenfold, eightfold and 21%. Four more cases have no calculated rate. Nearly all the rates are of silanes and germanes, and none is of Mo, W, Ru, Rh or Ir, nor of an exchange between centres, a silylation, an addition to an oxo or a transfer of O.", "In 47 random cases with a rate, most of them small, a separate search from other random starts gave one over ten times higher in 1 (2%), by 300,000 times, and over ten times lower in 2.", "DFT refines only the potential's lowest saddle for a stage, unless that fails. "], "molecules": {"Ta(CH3)Cl4": {"spin": "singlet", "reacting_bonds": ["Ta–C 2.13 Å, order 1.11"], "charges_e": ["Ta +0.63"], "dipole_D": 1.41, "symmetry_number": 2}, "HCl": {"spin": "singlet", "reacting_bonds": ["H–Cl 1.28 Å, order 0.99"], "dipole_D": 1.26, "symmetry_number": 1}, "TaCl5": {"spin": "singlet", "reacting_bonds": ["Ta–Cl 2.27 Å, order 1.22"], "charges_e": ["Ta +0.61"], "dipole_D": 0.0, "symmetry_number": 6}, "CH4": {"spin": "singlet", "reacting_bonds": ["H–C 1.10 Å, order 1.00"], "dipole_D": 0.0, "symmetry_number": 12}}, "reaction_enthalpy_at_298_K_kJ_mol": {"ωB97M-V": -126.6, "PW6B95-D3(BJ)": -136.6, "PBE0-D3(BJ)": -131.2, "r²SCAN-D4": -138.3, "CCSD(T)": -128.1, "range": "11.7 kJ/mol, 9% of their mean size", "signs": "agree"}, "of_which_zero_point_kJ_mol": 9.6, "reaction_entropy_at_298_K_J_mol_K": -21.5, "ωB97M-V_reaction_free_energy_at_1_bar_kJ_mol": {"100 °C": -118.7, "200 °C": -116.5, "300 °C": -114.1, "400 °C": -111.5}, "paths": [{"whole_spin": "singlet", "tries": 192, "path": "The lowest found. A lower one may exist.", "stages": [{"saddle_between": "the reactants' complex and the products' complex, by descents in DFT", "imaginary_mode_cm-1": "547i", "enthalpy_over_the_free_reactants_at_298_K_kJ_mol": {"ωB97M-V": 30.9, "PW6B95-D3(BJ)": 24.4, "PBE0-D3(BJ)": 18.1, "r²SCAN-D4": 13.7, "CCSD(T)": 27.8, "range": "17.2 kJ/mol, 75% of their mean size", "signs": "agree"}, "of_which_zero_point_kJ_mol": 3.0, "entropy_at_298_K_J_mol_K": -157.0, "parting": ["Ta–C 2.27 Å, order 0.84", "H–Cl 1.41 Å, order 0.68"], "forming": ["Ta–Cl 2.71 Å, order 0.45", "H–C 1.59 Å, order 0.20"], "charge_on_the_first_reactants_atoms_e": -0.04, "structure_Å": "Ta 0.00 0.00 0.00; C -0.92 -0.10 2.08; H -1.72 -0.82 2.31; H 0.03 -0.59 2.37; H -1.01 0.80 2.70; Cl -0.03 0.56 -2.21; Cl 0.71 2.06 0.76; Cl -1.09 -2.02 -0.24; Cl 2.04 -0.95 0.22; Cl -2.46 1.12 -0.16; H -1.88 0.59 1.01"}]}], "rates": {"°C": [100, 200, 300, 400], "log10_rate_constant_cm3_per_molecule_and_s": {"ωB97M-V": [-18.8, -17.7, -16.9, -16.4], "PW6B95-D3(BJ)": [-17.9, -17.0, -16.3, -15.9], "PBE0-D3(BJ)": [-17.0, -16.3, -15.8, -15.4], "r²SCAN-D4": [-16.4, -15.8, -15.4, -15.0], "CCSD(T)": [-18.4, -17.4, -16.6, -16.1], "range": [2.4, 1.9, 1.5, 1.4]}, "ωB97M-V_log10_chance_per_collision": [-9.4, -8.3, -7.6, -7.1], "ωB97M-V_limited_at_300_°C_by": "a saddle", "ωB97M-V_tunnelling_factor_at_the_highest_saddle": [1.2, 1.1, 1.1, 1.1]}, "run_times": ["search over shapes, conformers and spins, with the learned potential OrbMol-v2, 4 runs (2 to 9 atoms): 9 to 28 s each on 4 vCPUs (AMD EPYC, Intel Xeon).", "ωB97X-D3(BJ) relaxations and vibrations, and single points in four functionals, in PySCF, 2 runs (6 to 9 atoms): 490 to 623 s each on 8 vCPUs (AMD EPYC, Intel Xeon).", "ωB97X-D3(BJ) relaxations and vibrations, and single points in four functionals, in PySCF, 2 runs (2 to 5 atoms): 8 to 15 s each on 4 vCPUs (AMD EPYC).", "search for a reaction's path, with the learned potential OrbMol-v2, 2 runs (11 atoms): 173 to 405 s each on 16 vCPUs (AMD EPYC, Intel Xeon).", "ωB97X-D3(BJ) saddle search and vibrations, and single points in four functionals, in PySCF (11 atoms): 1,426 s on 8 vCPUs (AMD EPYC).", "CCSD(T) in a triple-zeta basis, and MP2 in that and a quadruple-zeta one, in PySCF, 3 runs (6 to 11 atoms): 460 to 2,787 s each on 16 vCPUs (AMD EPYC, Intel Xeon).", "CCSD(T) in a triple-zeta basis, and MP2 in that and a quadruple-zeta one, in PySCF, 2 runs (2 to 5 atoms): 4 to 7 s each on 4 vCPUs (AMD EPYC)."]}